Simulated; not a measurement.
{"formula": "FrP15", "space_group": "P-1", "property": "orbital make-up of the electronic states", "method": {"name": "r²SCAN+rVV10, with Löwdin's projections of the states", "program": "our DFT code", "known_error": "In our tests on 61 crystals, our DFT code and VASP agreed within 0.05 eV on a centre and 1 point on a share nine times in ten, but another choice of orbitals often changes a share by 10 to 60% of itself, and typically moves a centre by 0.1 eV, or by 0.3 for an early metal's d and 0.7 for a metal's p."}, "notes": ["Our DFT code projects the states on free atoms' orbitals, made orthogonal by Löwdin's method, and our own script averages over energy, so counts and shares are approximate.", "A shell's centre is the mean energy of the middle 80% of its filled states, over all its element's atoms, and its marks are the means around their 10% and 90% points. Its count includes its share of the bonds, so a formally empty shell has one too.", "Energies are from the valence-band top, and states are counted down to −17 eV. A shell may have gaps between its marks, so its centre is a mean and needn't be a level. Weight in a distant band can pull a mark far out, and the centre too.", "The shares of the highest filled and the lowest empty state are means over any states that are degenerate with them. Those within 0.3 eV can differ, since a flatter band nearby can outweigh that state.", "The rest of the states lies in shells that aren't named, such as most elements' outer s, or in no orbital, as between the atoms. Most metals' empty p shells aren't projected on, so their neighbours' counts and shares take in part of that weight.", "The values leave out spin–orbit coupling.", "The remaining notes are on the crystal's structure and ground state.", "Nearly all the compounds of Fr from which the hull is built are copies of like elements' compounds, so a missing competing phase is likelier than usual.", "The gap in r²SCAN+rVV10 is typically 20 to 30% too narrow, by our tests."], "structure": {"cell": {"a": 7.292, "b": 9.218, "c": 12.967, "alpha": 88.81, "beta": 78.88, "gamma": 71.06}, "sites": [["Fr", "2i", 0.2227, 0.285, 0.4972], ["P", "2i", 0.0085, 0.0723, 0.7036], ["P", "2i", 0.0137, 0.1566, 0.0812], ["P", "2i", 0.0265, 0.6062, 0.864], ["P", "2i", 0.1053, 0.6037, 0.6952], ["P", "2i", 0.1165, 0.7307, 0.1825], ["P", "2i", 0.2005, 0.9163, 0.7967], ["P", "2i", 0.2558, 1.0019, 0.2897], ["P", "2i", 0.3054, 0.0391, 0.1176], ["P", "2i", 0.2975, 0.6172, 0.2973], ["P", "2i", 0.3127, 0.5165, 0.9182], ["P", "2i", 0.327, 0.7113, 0.6857], ["P", "2i", 0.3373, 0.8081, 0.0594], ["P", "2i", 0.3854, 0.2712, 0.8814], ["P", "2i", 0.4895, 0.765, 0.2904], ["P", "2i", 0.4773, 0.4065, 0.2037]], "relaxed_in": "r²SCAN+rVV10", "starting_structure": "a guess, made by putting other elements into another crystal's structure, with its cell estimated from like compounds, by learned potentials and a fit to DFT's volumes"}, "values": {"filled_shells": {"P 3p": {"electrons_per_atom": 3.4, "centre_eV": -3.86, "lower_mark_eV": -10.0, "upper_mark_eV": -1.0}}, "shares_within_0.3_eV_of_the_valence_band_top_percent": {"P 3p": 94, "the rest": 6}, "shares_within_0.3_eV_of_the_conduction_band_bottom_percent": {"P 3p": 74, "the rest": 26}, "shares_of_the_highest_filled_state_percent": {"P 3p": 95, "the rest": 5}, "shares_of_the_lowest_empty_state_percent": {"P 3p": 75, "the rest": 25}}, "ground_state": {"method": "r²SCAN+rVV10", "program": "our DFT code", "energy_above_hull_meV_per_atom": 0, "magnetic_order": "none"}, "run_times": {"this_property": ["Our DFT code, r²SCAN+rVV10 single point with density of states (32 atoms, 36 k-points, 280-point k-mesh for the density of states): 4.7 min on 16 vCPUs (Intel Xeon)."]}}